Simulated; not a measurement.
{"formula": "SrAu2F12", "space_group": "P-4m2", "property": "surface energy and band edges", "of": {"face": "(1 0 1)", "terminations": ["2 F, with SrF2 at 0.24 Å beneath it as cut", "2 F, with 2 F at 0.25 Å and 2 F at 0.38 Å beneath it as cut"]}, "method": {"name": "r²SCAN+rVV10 on a slab", "program": "dft"}, "notes": ["The cut breaks 5.5 Sr–F (2.61 to 3.05 Å) bonds per nm², for the two new faces together.", "The slab's two sides differ, so its energy and stress are their means, and any pair of numbers is in the order of the terminations.", "The slab is bare and stoichiometric. A learned potential (PET-OMat) chose its cut.", "The values leave out spin–orbit coupling.", "The remaining notes are on the crystal's structure and ground state.", "In our tests on compounds of Rh, Ir, Pd, Pt or Au with oxygen or a halogen, the gap in r²SCAN+rVV10 was typically 30 to 50% narrower than HSE06's, which may itself be too wide.", "With spin–orbit coupling a gap in r²SCAN+rVV10 is usually too narrow, so it needn't be nearer the real one than the gap without."], "caution": "Some of these results are doubtful; see the notes after them.", "structure": {"cell": {"a": 6.08, "c": 6.505}, "sites": [["Sr", "1a", 0, 0, 0], ["Au", "2g", 0, 0.5, 0.2587], ["F", "2g", 0, 0.5, 0.549], ["F", "2g", 0, 0.5, 0.9637], ["F", "8l", 0.2087, 0.2647, 0.2491]], "relaxed_in": "r²SCAN+rVV10", "starting_structure": "a guess, made by putting other elements into another crystal's structure, and relaxing or resizing it with learned potentials", "slab": {"atoms": 75, "thickness_A": 22.2, "surface_cell": {"a": 6.08, "b": 8.9, "gamma": 90.0}}}, "values": {"mean_surface_energy_J_per_m2": null, "ionisation_energy_eV": null, "electron_affinity_eV": null}, "ground_state": {"method": "r²SCAN+rVV10", "program": "dft", "energy_above_hull_meV_per_atom": 0, "magnetic_order": "none"}, "notes_on_the_results": {"notes": ["As cut, the slab has an electric field inside, from a polar cut or from charge that passes between its sides, and it wasn't relaxed. Another termination of this face needn't have one. Such a field tilts a slab's levels, and makes its energy depend on its thickness. So its figures are unreliable, and none is given as a value."], "on_the_method": {"known_error": "None applies, since it gives no value."}}, "run_times": {"this_property": ["The learned potential PET-OMat, first guess at the structure, which DFT may not use (15 atoms): 13 s on 4 vCPUs (AMD EPYC).", "The learned potential PET-OMat, screening and relaxations of candidate slabs, 4 runs (at most 128 atoms): from 2.8 min (1 face) to 9.4 min (12 faces) on 16 vCPUs (Intel Xeon), summing to 20 min.", "r²SCAN+rVV10 relaxation in a fixed cell, 2 runs (9 k-points, cell with vacuum): 15 s (45 atoms, 2 steps) and 17 s (30 atoms, 5 steps) on 16 vCPUs (AMD EPYC).", "r²SCAN+rVV10 single point, 6 runs: from 13 s (15 atoms, 4×4×4 k-mesh) to 32 s (30 atoms, 16 k-points, cell with vacuum) on 4 vCPUs (AMD EPYC), summing to 1.9 min.", "r²SCAN+rVV10 single point, 10 runs: from 20 s (45 atoms, 16 k-points, cell with vacuum) to 9.6 min (135 atoms, 27 k-points, cell with vacuum) on 16 vCPUs (AMD EPYC), summing to 24 min.", "r²SCAN+rVV10 single point with band energies (45 atoms, 16 k-points, bands at 10 k-points, cell with vacuum): 25 s on 16 vCPUs (AMD EPYC).", "r²SCAN+rVV10 single point with band energies, 2 runs (15 atoms, bands at 1 k-point): 9 s (32 k-points) and 13 s (54 k-points) on 4 vCPUs (AMD EPYC).", "HSE06 single point with band energies (15 atoms, 54 k-points, bands at 3 k-points): 29 s on 16 vCPUs (AMD EPYC).", "HSE06 single point (30 atoms, 4 k-points, cell with vacuum): 14 s on 16 vCPUs (AMD EPYC).", "Together these used 12 vCPU-hours.", "These runs were for 4 cuts of its faces together."]}}